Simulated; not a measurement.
{"material": "Pm-3m AuZn(100) on Pbcm PbO(100)", "family": "metals on semiconductors and insulators", "design": {"substrate": "PbO", "film": "AuZn", "fit": 1}, "method": "One abrupt interface between two stoichiometric slabs in vacuum, at 0 K, with the film strained to the substrate. Each crystal was relaxed beforehand in r²SCAN+rVV10 in VASP. The learned potential PET-MAD ranked its faces and endings, and with D3 chose the arrangement, and but for a ferromagnet set the film's thinning and inner displacements and each slab's far face, which DFT holds as they are. r²SCAN+rVV10 in our DFT code (PAW, 480 eV, dipole correction) relaxed up to 6 Å on each side of the interface, and the same atoms of each slab alone, for up to three pairs of endings. The values are those of the pair with the highest work of separation less what its two cuts cost in the potential. Band edges are those of the unstrained bulk crystals in HSE06, plus any spin–orbit shift from r²SCAN in VASP, lined up by the atoms' potentials in each slab's middle, and followed to the interface along any field there.", "check_against_measurements": {"summary": "The barriers were compared with published measurements on 249 pairs, whatever face was measured and with a pair's two barriers related by its measured gap, and were 0.45 eV off for electrons and 0.53 for holes (root mean square), with the largest misses on wide gaps. Their differences between two substrates under one metal beat predicting none, though for electrons only narrowly without the gaps of over 5 eV, but those between two metals on one substrate didn't: they were 0.44 eV off against 0.38, though 70% of those measured at 0.2 eV or more had the right sign. The works were compared with those of 62 pairs, mostly from liquid drops on ceramics or glass and then raised by 28% (the median by which the solid metals' calculated surface energies exceed their liquids' measured surface tensions), and were 0.76 J/m² too high on average, most of all on nitrides, SiC and diamond, and their differences were worse than predicting none (1.04 against 0.54 J/m²). The dipole is unchecked. Where two metals' barriers were calculated to differ by 0.65 eV or more, the measured difference was typically a third of that, so a ranking of metals is the calculation's, and may not hold in real contacts. The 25 electron barriers that were calculated at 0.6 eV or less, with 1.5 eV or more for holes, were 0.5 eV too low on average. About a fifth of the library was added after this comparison: most of its magnets, ordered alloys and semimetals, every crystal of over 24 atoms, and those with Pr, Nd or a noble gas. Eleven electron barriers with those metals, seven of them Cr's, were then 0.77 eV off, or 0.43 without Cr on BN, which was 2.2 eV too low. Three more were stopped unfinished.", "properties": {"electron barrier": {"bar": "missed, with an error in a change of substrate of 0.63 eV, against a bar of 0.40 and 1.31 for predicting no change", "least_change_taken_as_resolved": "0.65 eV"}, "hole barrier": {"bar": "missed, with an error in a change of substrate of 0.80 eV, against a bar of 0.40 and 1.71 for predicting no change", "least_change_taken_as_resolved": "0.8 eV"}}, "failed": {"a barrier's change between two metals on one substrate": "an error of 0.44 eV, against a bar of 0.40 and 0.38 for predicting no change", "work of separation": "an error in a change of 1.04 J/m², against a bar of 0.45 and 0.54 for predicting no change"}}, "known_limit": "Against measurements of liquid metals on crystals with a gap, this method's works of separation did worse than predicting no change. They are those of ideal, clean faces, and can be many times the measured ones, above all on diamond, SiC and nitrides. Where a line on other endings gives only their values, their warnings weren't printed. Such an ending may have a field, charge in its bands, next to no gap or rearranged atoms, as about half of those in a test of junctions did.", "warnings": ["Nothing tests whether the two crystals would react, or whether this interface could be grown. Other faces, endings or oxygen contents can give very different values."], "substrate": {"formula": "PbO", "space_group": "Pbcm", "lattice_lengths_A": [5.915, 5.502, 4.724], "face": "(100)", "cells_in_the_ending": 1, "outer_planes_before_relaxing": "Pb₂, O₂ at 0.6 Å, O₂ at 2.2 Å, Pb₂ at 2.7 Å", "hse06_gap_eV": 2.9, "spin_orbit_coupling_included": true, "bare_ionisation_energy_eV": 5.44, "bare_electron_affinity_eV": 2.55}, "film": {"formula": "AuZn", "space_group": "Pm-3m", "lattice_lengths_A": [3.14, 3.14, 3.14], "face": "(100)", "cells_in_the_ending": 1, "outer_planes_before_relaxing": "Au, Zn at 1.6 Å", "bare_work_function_eV": 4.96}, "fit": "8 cells of AuZn(100) on 3 of PbO(100), with [012] along [01-1], in 78.0 Å² and 160 atoms; the film is strained by +4.0% and −4.9% in the plane and +1.4% along its normal", "values": {"electron_barrier_eV": 1.25, "hole_barrier_eV": 1.65, "work_of_separation_J_per_m2": 0.66, "shortest_distance_across_A": 2.89, "interface_dipole_eV": 1.16}, "standard_errors": {}, "definitions": {"electron_barrier_eV": "The substrate's conduction edge less the Fermi level.", "hole_barrier_eV": "The Fermi level less the substrate's valence edge.", "work_of_separation_J_per_m2": "The energy to part the interface into two relaxed slabs, with the film still strained.", "shortest_distance_across_A": "The shortest distance between an atom of the substrate and one of the film.", "interface_dipole_eV": "How far joining raises the film's levels against the substrate's, from where a common vacuum level puts them."}, "search": ["the learned potential PET-MAD, with D3's dispersion, relaxed 32 placings of 2 pairs of endings, and has a work of separation of 0.75 J/m² for this one", "PbO ends, before relaxing and in one cell of its face, in Pb₂, O₂ at 0.6 Å, O₂ at 2.2 Å, Pb₂ at 2.7 Å", "AuZn ends, before relaxing and in one cell of its face, in Au, Zn at 1.6 Å"], "other_endings": ["in the same DFT with AuZn ending in Zn, Au at 1.6 Å, which ranks 0.11 J/m² behind: electron barrier 0.79 eV, hole barrier 2.10 eV, dipole +0.95 eV and work of separation 0.45 J/m²"], "bonding": "shortest distance across 2.89 Å (Au–Pb, the film's atom first); contacts within 1.17 times their covalent radii and 0.7 Å of both atoms' shortest: Au–Pb 7.7 per nm² at 2.89–3.27 Å", "structure": {"cell_A": [[4.724, 5.502, 0.0], [-9.448, 5.502, 0.0], [0.0, 0.0, 48.0]], "symbols": "Pb Pb O O O O Pb Pb Pb Pb O O O O Pb Pb Pb Pb O O O O Pb Pb Pb Pb O O O O Pb Pb Pb Pb O O O O Pb Pb Pb Pb O O O O Pb Pb Pb Pb O O O O Pb Pb Pb Pb O O O O Pb Pb Pb Pb O O O O Pb Pb Pb Pb O O O O Pb Pb Pb Pb O O O O Pb Pb Pb Pb O O O O Pb Pb Zn Au Zn Au Zn Au Zn Au Zn Au Zn Au Zn Au Zn Au Zn Au Zn Au Zn Au Zn Au Zn Au Zn Au Zn Au Zn Au Zn Au Zn Au Zn Au Zn Au Zn Au Zn Au Zn Au Zn Au Zn Au Zn Au Zn Au Zn Au Zn Au Zn Au Zn Au Zn Au", "substrate_atoms": 96, "positions_from_the_learned_potential_A": [[-1.17, 8.29, 6.93], [-8.25, 5.42, 6.93], [-5.89, 4.98, 7.49], [-3.53, 8.73, 7.5], [-3.53, 5.99, 9.09], [-1.17, 7.73, 9.09], [-3.53, 8.17, 9.65], [-1.17, 5.54, 9.65], [-1.18, 8.31, 12.86], [-8.27, 5.44, 12.86], [-5.9, 5.0, 13.43], [-3.54, 8.76, 13.43], [-3.54, 6.01, 15.02], [-1.18, 7.75, 15.02], [-3.54, 8.2, 15.59], [-1.18, 5.56, 15.59], [-1.18, 8.31, 18.78], [-8.27, 5.44, 18.78], [-5.9, 5.0, 19.35], [-3.54, 8.76, 19.35], [-3.54, 6.01, 20.94], [-1.18, 7.75, 20.94], [-3.54, 8.2, 21.51], [-1.18, 5.56, 21.51], [-1.21, 8.31, 24.7], [-8.29, 5.44, 24.71], [-5.92, 4.99, 25.26], [-3.55, 8.76, 25.28], [-3.55, 5.98, 26.87], [-1.19, 7.75, 26.86], [-3.56, 8.17, 27.45], [-1.19, 5.56, 27.44], [-5.89, 8.29, 6.93], [1.19, 5.42, 6.93], [3.56, 4.98, 7.49], [1.19, 3.23, 7.5], [-8.26, 5.99, 9.09], [-5.89, 7.73, 9.09], [1.2, 2.67, 9.65], [-5.89, 5.54, 9.65], [-5.9, 8.31, 12.86], [1.18, 5.44, 12.86], [3.54, 5.0, 13.43], [1.18, 3.25, 13.43], [-8.27, 6.01, 15.02], [-5.9, 7.75, 15.02], [1.18, 2.69, 15.59], [-5.9, 5.56, 15.59], [-5.9, 8.31, 18.78], [1.18, 5.44, 18.78], [3.54, 5.0, 19.35], [1.18, 3.25, 19.35], [-8.27, 6.01, 20.94], [-5.9, 7.75, 20.94], [1.18, 2.69, 21.51], [-5.9, 5.56, 21.51], [-5.91, 8.3, 24.72], [1.18, 5.44, 24.71], [3.53, 4.98, 25.28], [1.17, 3.26, 25.26], [-8.27, 6.0, 26.87], [-5.9, 7.74, 26.88], [1.17, 2.7, 27.46], [-5.94, 5.55, 27.43], [-1.17, 2.79, 6.93], [-3.53, 5.42, 6.93], [-1.17, 4.98, 7.49], [-3.53, 3.23, 7.5], [1.19, 5.99, 9.09], [-1.17, 2.22, 9.09], [-3.53, 2.67, 9.65], [3.56, 5.54, 9.65], [-1.18, 2.81, 12.86], [-3.54, 5.44, 12.86], [-1.18, 5.0, 13.43], [-3.54, 3.25, 13.43], [1.18, 6.01, 15.02], [-1.18, 2.25, 15.02], [-3.54, 2.69, 15.59], [3.54, 5.56, 15.59], [-1.18, 2.81, 18.78], [-3.54, 5.44, 18.78], [-1.18, 5.0, 19.35], [-3.54, 3.25, 19.35], [1.18, 6.01, 20.94], [-1.18, 2.25, 20.94], [-3.54, 2.69, 21.51], [3.54, 5.56, 21.51], [-1.17, 2.8, 24.7], [-3.55, 5.44, 24.71], [-1.2, 4.98, 25.27], [-3.56, 3.25, 25.25], [1.15, 6.0, 26.86], [-1.21, 2.25, 26.86], [-3.55, 2.68, 27.41], [3.52, 5.56, 27.46], [4.08, 4.76, 41.07], [-6.25, 8.2, 39.66], [4.09, 4.76, 38.03], [-6.25, 8.2, 36.47], [-5.35, 10.26, 34.91], [-6.26, 8.18, 33.36], [4.07, 4.8, 31.68], [-6.26, 8.21, 30.27], [-1.82, 2.01, 41.07], [2.02, 5.45, 39.66], [-1.82, 2.01, 38.03], [2.02, 5.45, 36.47], [-1.82, 2.02, 34.91], [2.07, 5.48, 33.35], [-1.84, 2.03, 31.56], [1.95, 5.4, 30.23], [1.13, 3.38, 41.07], [0.25, 1.32, 39.66], [1.14, 3.39, 38.03], [0.25, 1.32, 36.47], [1.12, 3.4, 34.89], [0.23, 1.32, 33.34], [1.13, 3.37, 31.76], [0.3, 1.34, 30.23], [-1.23, 8.89, 41.07], [-2.11, 6.82, 39.66], [-1.23, 8.89, 38.03], [-2.11, 6.82, 36.47], [-1.21, 8.88, 34.88], [-2.13, 6.81, 33.35], [-1.29, 8.99, 31.64], [-2.12, 6.85, 30.28], [-3.0, 4.76, 41.07], [-3.89, 2.7, 39.66], [-3.0, 4.76, 38.03], [-3.88, 2.7, 36.47], [-3.01, 4.76, 34.9], [-3.86, 2.72, 33.3], [-2.94, 4.67, 31.6], [-4.05, 2.61, 30.23], [-0.05, 6.14, 41.07], [-0.93, 4.07, 39.66], [-0.05, 6.14, 38.03], [-0.93, 4.07, 36.47], [-0.03, 6.14, 34.88], [-0.97, 4.06, 33.34], [-0.06, 6.1, 31.76], [-0.81, 4.06, 30.16], [-7.14, 6.14, 41.07], [-3.3, 9.57, 39.66], [-7.13, 6.14, 38.03], [-3.29, 9.57, 36.47], [-7.14, 6.13, 34.9], [-3.29, 9.58, 33.35], [-7.1, 6.08, 31.63], [-3.39, 9.6, 30.14], [-4.18, 7.51, 41.07], [-5.07, 5.45, 39.66], [-4.18, 7.51, 38.03], [-5.06, 5.45, 36.47], [-4.18, 7.51, 34.9], [-5.07, 5.44, 33.33], [-4.17, 7.57, 31.74], [-4.91, 5.57, 30.22]], "relaxed_positions_A": [[-1.17, 8.29, 6.93], [-8.25, 5.42, 6.93], [-5.89, 4.98, 7.49], [-3.53, 8.73, 7.5], [-3.53, 5.99, 9.09], [-1.17, 7.73, 9.09], [-3.53, 8.17, 9.65], [-1.17, 5.54, 9.65], [-1.18, 8.31, 12.86], [-8.27, 5.44, 12.86], [-5.9, 5.0, 13.43], [-3.54, 8.76, 13.43], [-3.54, 6.01, 15.02], [-1.18, 7.75, 15.02], [-3.54, 8.2, 15.59], [-1.18, 5.56, 15.59], [-1.18, 8.31, 18.78], [-8.27, 5.44, 18.78], [-5.9, 5.0, 19.35], [-3.54, 8.76, 19.35], [-3.54, 6.01, 20.94], [-1.18, 7.75, 20.94], [-3.54, 8.2, 21.51], [-1.18, 5.56, 21.51], [-1.19, 8.32, 24.68], [-8.27, 5.45, 24.69], [-5.91, 4.99, 25.26], [-3.54, 8.76, 25.23], [-3.54, 6.03, 26.84], [-1.18, 7.73, 26.83], [-3.51, 8.22, 27.4], [-1.2, 5.54, 27.4], [-5.89, 8.29, 6.93], [1.19, 5.42, 6.93], [3.56, 4.98, 7.49], [1.19, 3.23, 7.5], [-8.26, 5.99, 9.09], [-5.89, 7.73, 9.09], [1.2, 2.67, 9.65], [-5.89, 5.54, 9.65], [-5.9, 8.31, 12.86], [1.18, 5.44, 12.86], [3.54, 5.0, 13.43], [1.18, 3.25, 13.43], [-8.27, 6.01, 15.02], [-5.9, 7.75, 15.02], [1.18, 2.69, 15.59], [-5.9, 5.56, 15.59], [-5.9, 8.31, 18.78], [1.18, 5.44, 18.78], [3.54, 5.0, 19.35], [1.18, 3.25, 19.35], [-8.27, 6.01, 20.94], [-5.9, 7.75, 20.94], [1.18, 2.69, 21.51], [-5.9, 5.56, 21.51], [-5.9, 8.3, 24.7], [1.17, 5.42, 24.67], [3.54, 4.98, 25.23], [1.17, 3.24, 25.22], [-8.26, 5.98, 26.86], [-5.89, 7.77, 26.88], [1.16, 2.68, 27.41], [-5.88, 5.59, 27.42], [-1.17, 2.79, 6.93], [-3.53, 5.42, 6.93], [-1.17, 4.98, 7.49], [-3.53, 3.23, 7.5], [1.19, 5.99, 9.09], [-1.17, 2.22, 9.09], [-3.53, 2.67, 9.65], [3.56, 5.54, 9.65], [-1.18, 2.81, 12.86], [-3.54, 5.44, 12.86], [-1.18, 5.0, 13.43], [-3.54, 3.25, 13.43], [1.18, 6.01, 15.02], [-1.18, 2.25, 15.02], [-3.54, 2.69, 15.59], [3.54, 5.56, 15.59], [-1.18, 2.81, 18.78], [-3.54, 5.44, 18.78], [-1.18, 5.0, 19.35], [-3.54, 3.25, 19.35], [1.18, 6.01, 20.94], [-1.18, 2.25, 20.94], [-3.54, 2.69, 21.51], [3.54, 5.56, 21.51], [-1.19, 2.79, 24.67], [-3.54, 5.45, 24.68], [-1.2, 4.98, 25.22], [-3.55, 3.26, 25.25], [1.15, 5.98, 26.83], [-1.21, 2.23, 26.83], [-3.55, 2.65, 27.39], [3.52, 5.54, 27.42], [4.08, 4.76, 41.12], [-6.26, 8.2, 39.71], [4.08, 4.77, 38.08], [-6.25, 8.2, 36.52], [-5.35, 10.27, 34.95], [-6.26, 8.19, 33.43], [4.06, 4.81, 31.71], [-6.26, 8.19, 30.32], [-1.83, 2.01, 41.12], [2.01, 5.45, 39.71], [-1.83, 2.01, 38.08], [2.01, 5.45, 36.52], [-1.82, 2.03, 34.96], [2.06, 5.49, 33.41], [-1.83, 2.06, 31.58], [1.95, 5.43, 30.28], [1.12, 3.39, 41.12], [0.24, 1.32, 39.71], [1.13, 3.39, 38.08], [0.24, 1.32, 36.52], [1.11, 3.39, 34.93], [0.22, 1.32, 33.35], [1.14, 3.39, 31.81], [0.31, 1.36, 30.25], [-1.24, 8.89, 41.12], [-2.12, 6.83, 39.71], [-1.24, 8.89, 38.08], [-2.12, 6.83, 36.52], [-1.22, 8.88, 34.93], [-2.13, 6.81, 33.41], [-1.29, 8.97, 31.66], [-2.12, 6.83, 30.31], [-3.01, 4.76, 41.12], [-3.89, 2.7, 39.71], [-3.01, 4.77, 38.08], [-3.89, 2.7, 36.52], [-3.03, 4.76, 34.95], [-3.86, 2.73, 33.34], [-2.97, 4.67, 31.63], [-4.05, 2.6, 30.24], [-0.06, 6.14, 41.12], [-0.94, 4.08, 39.71], [-0.05, 6.14, 38.08], [-0.94, 4.07, 36.52], [-0.04, 6.16, 34.92], [-0.98, 4.07, 33.39], [-0.05, 6.14, 31.82], [-0.79, 4.13, 30.23], [-7.14, 6.14, 41.12], [-3.3, 9.58, 39.71], [-7.14, 6.14, 38.08], [-3.3, 9.58, 36.52], [-7.16, 6.12, 34.94], [-3.29, 9.57, 33.38], [-7.12, 6.05, 31.66], [-3.43, 9.53, 30.2], [-4.19, 7.52, 41.12], [-5.08, 5.45, 39.71], [-4.19, 7.52, 38.08], [-5.07, 5.45, 36.52], [-4.19, 7.5, 34.95], [-5.09, 5.43, 33.37], [-4.19, 7.52, 31.79], [-4.94, 5.54, 30.24]], "largest_force_eV_per_A": 0.015}, "run_times": ["structure search with the learned potential PET-MAD and D3 (160 atoms): 282 s on 16 vCPUs (AMD EPYC).", "r²SCAN+rVV10 potentials and edges of a bulk crystal in our DFT code (8 atoms): 3 s on 16 vCPUs (AMD EPYC).", "HSE06 band edges of a bulk crystal in our DFT code (8 atoms): 5 s on 16 vCPUs (AMD EPYC).", "r²SCAN+rVV10 relaxation of a slab in our DFT code, 5 runs (64 to 160 atoms): 54 to 700 s each on 16 vCPUs (AMD EPYC, Intel Xeon).", "r²SCAN+rVV10 single point of a slab in our DFT code, 2 runs (160 atoms): 341 to 372 s each on 60 vCPUs (AMD EPYC, Intel Xeon).", "r²SCAN+rVV10 single point of a slab in our DFT code, 3 runs (64 to 96 atoms): 108 to 308 s each on 16 vCPUs (AMD EPYC, Intel Xeon)."]}